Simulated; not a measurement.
{"material": "Pnma Ca₃AsN(100) on F-43m AlAs(110)", "family": "junctions of semiconductors and insulators", "design": {"substrate": "AlAs", "film": "Ca3AsN", "fit": 1}, "method": "One abrupt interface between two stoichiometric slabs in vacuum, at 0 K, with the film strained to the substrate. Indices are on the axes of each space group's standard setting. Each crystal was relaxed beforehand in r²SCAN+rVV10 in VASP. The learned potential PET-MAD ranked its faces and endings, and with D3 chose the arrangement, and but for magnetic metals and some other magnets set the film's thinning and inner displacements and each slab's far face, which DFT holds as they are. r²SCAN+rVV10 in our DFT code (PAW, 480 eV, dipole correction) relaxed up to 6 Å on each side of the interface, and the same atoms of each slab alone, for up to three pairs of endings. The values are those of the pair with the highest work of separation less the cost of its two cuts, which is the potential's less what the bare slabs gain in DFT. Band edges are those of the unstrained bulk crystals in HSE06, plus any spin–orbit shift from r²SCAN in VASP, lined up by the atoms' potentials in each slab's middle, and followed to the interface along any field there.", "check_against_measurements": {"summary": "The valence offsets were compared with published measurements on 103 pairs, whatever face was measured, and the conduction offsets on 40, many of them derived from measured gaps. They were 0.91 and 0.93 eV off (root mean square). Half of the valence offsets were within 0.38 eV, but 19 missed by over 1 eV, and the worst by 3.9 eV. Sorted afterwards, those with a face that is said to be made neutral by a partly filled plane, or with a warning of a field, did no better than predicting no change, and those with a gap of over 6 eV were about 1.2 eV off. The work and the dipole are unchecked. About a fifth of the library was added after this comparison: most of its magnets, ordered alloys and semimetals, every crystal of over 24 atoms, and those with Pr, Nd or a noble gas.", "properties": {"valence offset": {"bar": "missed, with a mean error in a change of 0.92 eV, against a bar of 0.35 and 1.76 for predicting no change", "least_change_taken_as_resolved": "0.95 eV"}, "conduction offset": {"bar": "missed, with a mean error in a change of 0.70 eV, against a bar of 0.35 and 1.42 for predicting no change", "least_change_taken_as_resolved": "0.95 eV"}}}, "known_limit": "Our DFT code often warns that a k-mesh, which is shifted off Γ, lacks the crystal's symmetry. For 107 bulk crystals with that warning, the HSE06 gaps were within 0.1 eV of VASP's. Its effect on the slabs is untested.", "warnings": ["Nothing tests how far the two crystals would react in time, or whether this interface could be grown. Other faces, endings or oxygen contents can give very different values."], "caution": "Some of these results are doubtful; see the notes after them.", "substrate": {"formula": "AlAs", "space_group": "F-43m", "lattice_lengths_A": [5.667, 5.667, 5.667], "face": "(110)", "cells_in_the_ending": 1, "outer_planes_before_relaxing": "AlAs, AlAs at 2.0 Å", "on_the_relaxed_bare_face": "each element's outermost atom lies at a depth of 0.0 Å for As and 0.7 Å for Al", "hse06_gap_eV": 1.98, "r2scan_rvv10_gap_without_spin_orbit_coupling_eV": 1.76, "spin_orbit_coupling_included": true, "bare_ionisation_energy_eV": 5.74, "bare_electron_affinity_eV": 3.76}, "film": {"formula": "Ca3AsN", "space_group": "Pnma", "lattice_lengths_A": [6.69, 9.496, 6.699], "face": "(100)", "cells_in_the_ending": 1, "outer_planes_before_relaxing": "Ca, Ca at 0.4 Å, Ca₂As₂N₂ at 1.9 Å (the cut goes through a plane of Ca₂, and leaves it partly filled, with Ca)", "on_the_relaxed_bare_face": "each element's outermost atom lies at a depth of 0.0 Å for Ca, 1.2 Å for N and 1.3 Å for As", "note": "The lattice lengths are the unstrained crystal's, and the bare levels the strained film's.", "hse06_gap_eV": 1.63, "r2scan_rvv10_gap_without_spin_orbit_coupling_eV": 1.2, "spin_orbit_coupling_included": true, "bare_ionisation_energy_eV": 2.6, "bare_electron_affinity_eV": 0.97}, "fit": "1 cell of Ca₃AsN(100) on 3 of AlAs(110), with [001] along [1-1-2], in 68.1 Å² and 124 atoms; the film is strained by +3.6% and +3.4% in the plane and −1.6% along its normal", "values": {"valence_offset_eV": -0.16, "conduction_offset_eV": -0.51, "work_of_separation_J_per_m2": 1.51, "shortest_distance_across_A": 1.81, "interface_dipole_eV": -3.3, "alignment": "staggered (type II), with the lower conduction edge in Ca₃AsN and the higher valence edge in AlAs"}, "standard_errors": {}, "definitions": {"valence_offset_eV": "The film's valence edge less the substrate's.", "conduction_offset_eV": "The film's conduction edge less the substrate's.", "work_of_separation_J_per_m2": "The energy to part the interface into two relaxed slabs, with the film still strained.", "shortest_distance_across_A": "The shortest distance between an atom of the substrate and one of the film.", "interface_dipole_eV": "How far joining raises the film's levels against the substrate's, from where a common vacuum level puts them."}, "search": ["the learned potential PET-MAD, with D3's dispersion, relaxed 48 placings of 2 pairs of endings, and has a work of separation of 1.54 J/m² for this one", "AlAs ends, before relaxing and in one cell of its face, in AlAs, AlAs at 2.0 Å", "Ca₃AsN ends, before relaxing and in one cell of its face, in Ca, Ca at 0.4 Å, Ca₂As₂N₂ at 1.9 Å (the cut goes through a plane of Ca₂, and leaves it partly filled, with Ca)"], "other_endings": ["in the same DFT with Ca₃AsN ending in Ca₂, Ca₂As₂N₂ at 1.5 Å, Ca₂ at 2.9 Å, which ranks 0.71 J/m² behind: valence offset +1.24 eV, conduction offset +0.90 eV, dipole −1.98 eV and work of separation 0.68 J/m², with a bare ionisation energy of 2.51 eV for Ca₃AsN and As–Al nearest across (its joined cell's furthest atom, of Al, moved 1.01 Å)"], "bonding": "shortest distance across 1.81 Å (N–Al, the film's atom first); contacts within 1.17 times their covalent radii and 0.7 Å of both atoms' shortest: N–Al 1.5 per nm² at 1.81 Å, As–Al 2.9 per nm² at 2.35–2.52 Å, Ca–As 11.7 per nm² at 2.87–3.15 Å, Ca–Al 4.4 per nm² at 3.09–3.18 Å", "structure": {"cell_A": [[4.007, 5.667, 0.0], [-8.015, 5.667, 0.0], [0.0, 0.0, 53.76]], "symbols": "Al As Al As Al As Al As Al As Al As Al As Al As Al As Al As Al As Al As Al As Al As Al As Al As Al As Al As Al As Al As Al As Al As Al As Al As Al As Al As Al As Ca Ca As Ca N N Ca As Ca Ca Ca Ca As Ca N N Ca As Ca Ca Ca Ca As Ca N N Ca As Ca Ca Ca Ca As Ca N N Ca As Ca Ca Ca Ca As Ca N N Ca As Ca Ca Ca Ca As Ca N N Ca As Ca Ca Ca Ca As Ca N N Ca As Ca Ca", "substrate_atoms": 54, "positions_from_the_learned_potential_A": [[-4.01, 5.24, 7.71], [-2.01, 9.75, 7.03], [-2.0, 8.52, 9.15], [-4.01, 7.09, 9.27], [-4.01, 5.65, 11.27], [-2.0, 9.89, 11.23], [-2.0, 8.5, 13.25], [-4.01, 7.08, 13.25], [-4.01, 5.67, 15.26], [-6.01, 4.25, 15.26], [-2.0, 8.5, 17.26], [-4.01, 7.08, 17.26], [-3.98, 5.68, 19.28], [-6.0, 4.28, 19.21], [-1.99, 8.46, 21.12], [-3.96, 7.01, 21.31], [-4.06, 3.88, 24.25], [-2.2, 9.71, 23.23], [-4.01, 10.91, 7.71], [2.0, 4.08, 7.03], [2.0, 2.85, 9.15], [-0.0, 1.43, 9.27], [-4.01, 11.32, 11.27], [2.0, 4.22, 11.23], [2.0, 2.83, 13.25], [0.0, 1.42, 13.25], [0.0, 0.0, 15.26], [2.0, 4.25, 15.26], [2.0, 2.83, 17.26], [0.0, 1.42, 17.26], [-4.02, 11.32, 19.26], [1.96, 4.29, 19.2], [-5.95, 8.41, 21.03], [-0.04, 1.36, 21.31], [3.83, 5.44, 23.26], [1.91, 3.95, 23.12], [-0.0, 5.24, 7.71], [-2.01, 4.08, 7.03], [-2.0, 2.85, 9.15], [-0.0, 7.09, 9.27], [0.0, 5.65, 11.27], [-2.0, 4.22, 11.23], [-2.0, 2.83, 13.25], [-0.0, 7.08, 13.25], [-0.0, 5.67, 15.26], [-2.0, 4.25, 15.26], [-2.0, 2.83, 17.26], [0.0, 7.08, 17.26], [-0.02, 5.75, 19.36], [-1.98, 4.27, 19.23], [-2.08, 2.83, 21.19], [-0.01, 7.06, 21.47], [-0.17, 3.52, 24.48], [-2.0, 4.34, 23.15], [-2.77, 9.2, 46.73], [-1.25, 2.77, 46.6], [-4.07, 3.27, 45.38], [2.07, 3.31, 45.39], [-0.2, 4.34, 45.45], [-3.88, 7.66, 45.54], [-2.23, 5.81, 45.45], [-0.09, 0.28, 45.36], [0.93, 6.26, 44.23], [-2.88, 8.63, 43.74], [-0.77, 3.25, 43.5], [-5.25, 6.01, 44.01], [-2.05, 5.96, 42.26], [3.79, 5.76, 42.24], [-2.08, 1.7, 42.2], [-6.07, 4.55, 42.18], [-3.91, 3.36, 42.19], [2.01, 3.08, 42.16], [0.66, 5.89, 40.79], [-3.04, 8.51, 40.79], [-1.04, 2.85, 40.36], [-5.35, 5.89, 40.36], [-4.06, 3.14, 39.0], [2.1, 3.34, 38.95], [-0.06, 4.55, 38.93], [-4.06, 7.38, 38.93], [-2.21, 5.76, 38.91], [-0.06, 0.3, 38.86], [0.92, 6.26, 37.5], [-2.78, 8.88, 37.5], [-0.78, 3.21, 37.07], [-5.09, 6.26, 37.07], [-2.07, 5.96, 35.71], [3.8, 5.76, 35.66], [-2.06, 1.72, 35.64], [-6.07, 4.55, 35.64], [-3.92, 3.34, 35.62], [1.95, 3.14, 35.57], [0.66, 5.89, 34.21], [-3.04, 8.51, 34.21], [-1.04, 2.85, 33.78], [-5.35, 5.89, 33.78], [-4.06, 3.14, 32.41], [2.1, 3.34, 32.37], [-0.06, 4.55, 32.35], [-4.06, 7.38, 32.35], [-2.21, 5.76, 32.33], [-0.06, 0.3, 32.28], [0.92, 6.26, 30.92], [-2.78, 8.88, 30.92], [-0.78, 3.21, 30.49], [-5.09, 6.26, 30.49], [-2.05, 5.84, 29.29], [-0.18, 0.14, 29.09], [-2.07, 1.77, 29.07], [-6.1, 4.5, 29.0], [-3.95, 3.36, 29.26], [2.07, 3.26, 29.14], [0.56, 5.95, 27.71], [-2.98, 8.14, 27.66], [-1.37, 3.18, 27.22], [-5.35, 5.56, 26.95], [-0.28, 8.39, 26.29], [2.27, 3.38, 26.15], [0.21, 4.58, 25.9], [-4.26, 7.21, 25.74], [-2.42, 7.05, 24.45], [-0.13, 1.05, 25.43], [0.99, 6.37, 24.36], [-5.51, 6.88, 23.77]], "relaxed_positions_A": [[-4.01, 5.24, 7.71], [-2.01, 9.75, 7.03], [-2.0, 8.52, 9.15], [-4.01, 7.09, 9.27], [-4.01, 5.65, 11.27], [-2.0, 9.89, 11.23], [-2.0, 8.5, 13.25], [-4.01, 7.08, 13.25], [-4.01, 5.67, 15.26], [-6.01, 4.25, 15.26], [-2.0, 8.5, 17.26], [-4.01, 7.08, 17.26], [-3.98, 5.68, 19.29], [-6.0, 4.3, 19.21], [-1.98, 8.48, 21.12], [-3.95, 7.02, 21.32], [-4.07, 3.91, 24.28], [-2.19, 9.72, 23.24], [-4.01, 10.91, 7.71], [2.0, 4.08, 7.03], [2.0, 2.85, 9.15], [-0.0, 1.43, 9.27], [-4.01, 11.32, 11.27], [2.0, 4.22, 11.23], [2.0, 2.83, 13.25], [0.0, 1.42, 13.25], [0.0, 0.0, 15.26], [2.0, 4.25, 15.26], [2.0, 2.83, 17.26], [0.0, 1.42, 17.26], [-4.02, 11.32, 19.26], [1.96, 4.3, 19.2], [-5.95, 8.4, 21.03], [-0.04, 1.35, 21.33], [3.83, 5.42, 23.27], [1.88, 3.97, 23.1], [-0.0, 5.24, 7.71], [-2.01, 4.08, 7.03], [-2.0, 2.85, 9.15], [-0.0, 7.09, 9.27], [0.0, 5.65, 11.27], [-2.0, 4.22, 11.23], [-2.0, 2.83, 13.25], [0.0, 7.08, 13.25], [0.0, 5.67, 15.26], [-2.0, 4.25, 15.26], [-2.0, 2.83, 17.26], [0.0, 7.08, 17.26], [-0.03, 5.74, 19.36], [-1.98, 4.26, 19.24], [-2.1, 2.81, 21.2], [-0.04, 7.04, 21.47], [-0.16, 3.55, 24.5], [-2.01, 4.29, 23.17], [-2.78, 9.19, 46.76], [-1.25, 2.77, 46.64], [-4.07, 3.27, 45.41], [2.07, 3.31, 45.43], [-0.2, 4.34, 45.49], [-3.88, 7.65, 45.58], [-2.23, 5.81, 45.48], [-0.1, 0.28, 45.39], [0.92, 6.26, 44.27], [-2.88, 8.63, 43.77], [-0.77, 3.25, 43.53], [-5.25, 6.01, 44.04], [-2.05, 5.95, 42.3], [3.79, 5.76, 42.27], [-2.08, 1.7, 42.23], [-6.08, 4.55, 42.22], [-3.91, 3.36, 42.23], [2.01, 3.08, 42.19], [0.66, 5.89, 40.82], [-3.04, 8.51, 40.83], [-1.04, 2.84, 40.4], [-5.35, 5.89, 40.4], [-4.06, 3.14, 39.03], [2.09, 3.34, 38.99], [-0.06, 4.55, 38.97], [-4.06, 7.38, 38.97], [-2.21, 5.75, 38.94], [-0.06, 0.29, 38.9], [0.92, 6.26, 37.54], [-2.78, 8.88, 37.54], [-0.78, 3.21, 37.11], [-5.09, 6.25, 37.11], [-2.07, 5.96, 35.74], [3.8, 5.75, 35.7], [-2.06, 1.72, 35.67], [-6.07, 4.55, 35.68], [-3.92, 3.34, 35.66], [1.95, 3.14, 35.61], [0.66, 5.89, 34.24], [-3.04, 8.51, 34.25], [-1.04, 2.84, 33.82], [-5.35, 5.89, 33.82], [-4.06, 3.14, 32.45], [2.09, 3.34, 32.41], [-0.06, 4.55, 32.39], [-4.06, 7.38, 32.39], [-2.21, 5.75, 32.36], [-0.06, 0.29, 32.32], [0.92, 6.26, 30.95], [-2.78, 8.88, 30.96], [-0.78, 3.21, 30.53], [-5.09, 6.25, 30.53], [-2.06, 5.84, 29.32], [-0.2, 0.12, 29.13], [-2.06, 1.76, 29.1], [-6.1, 4.5, 29.02], [-3.94, 3.37, 29.27], [2.05, 3.23, 29.15], [0.54, 5.97, 27.73], [-2.97, 8.14, 27.68], [-1.34, 3.16, 27.24], [-5.36, 5.59, 26.99], [-0.27, 8.41, 26.3], [2.32, 3.43, 26.14], [0.23, 4.61, 25.92], [-4.25, 7.23, 25.75], [-2.4, 7.04, 24.45], [-0.12, 1.03, 25.44], [1.01, 6.4, 24.37], [-5.53, 6.89, 23.78]], "largest_force_eV_per_A": 0.028}, "notes_on_the_results": {"warnings": ["Ca₃AsN's bare levels, and so the dipole, are those of its partly filled plane, and may be far from a real surface's. So may the line-up, where the crystals hardly bond.", "The joined cell has rearranged, moving an atom of Al in AlAs by 2.4 Å and an atom of Ca in Ca₃AsN by 1.9 Å, and another search could end elsewhere.", "The crystals have begun to react or mix, and the values include that. These atoms have lost at least half of their shortest bonds to their own crystal, and are bonded to the other: 1 Ca of Ca₃AsN (from N to As)."]}, "run_times": ["structure search with the learned potential PET-MAD and D3 (124 atoms): 457 s on 16 vCPUs (AMD EPYC).", "r²SCAN+rVV10 potentials and edges of a bulk crystal in our DFT code, 2 runs (2 to 20 atoms): 4 to 7 s each on 16 vCPUs (AMD EPYC).", "HSE06 band edges of a bulk crystal in our DFT code (2 atoms): 6 s on 16 vCPUs (AMD EPYC).", "HSE06 band edges of a bulk crystal in our DFT code (20 atoms): 8 s on 60 vCPUs (AMD EPYC).", "r²SCAN+rVV10 relaxation of a slab in our DFT code, 5 runs (54 to 124 atoms): 17 to 238 s each on 16 vCPUs (AMD EPYC).", "r²SCAN+rVV10 single point of a slab in our DFT code, 5 runs (54 to 124 atoms): 25 to 441 s each on 16 vCPUs (AMD EPYC, Intel Xeon)."]}